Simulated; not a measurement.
{"series": "Ordered monolayers: R = 1H,1H,2H,2H-perfluorodecyl; bare tetragonal SrTiO₃(001), TiO₂-ended; 3.30 molecules per nm²", "what_changes": "the head", "about": "These values are gathered from the members' own records, and the series may have further members that aren't given here. A pair of members is compared in the methods that have both. The methods disagree on it if two put it in opposite orders, each by more than any stated margin, and it's otherwise too close to tell if one is within that margin. Signs are counted likewise. A percentage is null where the mean size is within the margin. Agreement between methods doesn't show that they're right.", "quantities": [{"quantity": "the energy of the equation, per molecule, in eV", "methods_and_checks": ["Plane-wave PAW DFT in VASP 6.6.1, at 0 K with no vibrations. rev-vdW-DF2 relaxed the structures, and r²SCAN+rVV10, optB88-vdW and BEEF-vdW are single points on those. These calculations missed our marks against measured monolayers, as their changes of work function are off by 69 to 87%, mostly too negative, and their energies are unchecked. A second, harder search of 55 random layers found a packing over 0.1 eV lower for 3 of them, by up to 0.3 eV (16%). It moved their changes of work function, which depend strongly on the packing, by about 0.14 eV (12%) on average, and by up to 1.6 eV."], "members": [{"member": "R–COOH → RCOO* + H*", "rev-vdW-DF2": -2.76, "r²SCAN+rVV10": -3.15, "optB88-vdW": -3.33, "BEEF-vdW": -2.66}, {"member": "R–NH₂ → RNH₂*", "rev-vdW-DF2": -1.77, "r²SCAN+rVV10": -2.13, "optB88-vdW": -2.37, "BEEF-vdW": -1.66}, {"member": "R–OH → RO* + H*", "rev-vdW-DF2": -1.95, "r²SCAN+rVV10": -2.36, "optB88-vdW": -2.56, "BEEF-vdW": -1.91}, {"member": "R–PO(OH)₂ → RPO₃H* + H*", "rev-vdW-DF2": -3.68, "r²SCAN+rVV10": -4.22, "optB88-vdW": -4.34, "BEEF-vdW": -3.44}, {"member": "R–SH → RS* + H*", "rev-vdW-DF2": -1.65, "r²SCAN+rVV10": -1.99, "optB88-vdW": -2.25, "BEEF-vdW": -1.63}], "agreement": {"margin": 0.1, "all methods": {"on_each_member's_sign": {"agree": 5, "disagree": 0}, "on_each_pair's_order": {"agree": 9, "disagree": 0, "too_close_to_tell": 1}}, "r²SCAN+rVV10 against rev-vdW-DF2": {"on_each_member's_sign": {"agree": 5, "disagree": 0}, "on_each_pair's_order": {"agree": 10, "disagree": 0}, "mean_difference": -0.408, "mean_absolute_difference_as_percent_of_the_mean_size": 17.3, "mean_absolute_difference_in_changes_between_members_as_percent_of_their_mean_size": 8.9}, "optB88-vdW against rev-vdW-DF2": {"on_each_member's_sign": {"agree": 5, "disagree": 0}, "on_each_pair's_order": {"agree": 10, "disagree": 0}, "mean_difference": -0.608, "mean_absolute_difference_as_percent_of_the_mean_size": 25.7, "mean_absolute_difference_in_changes_between_members_as_percent_of_their_mean_size": 3.8}, "BEEF-vdW against rev-vdW-DF2": {"on_each_member's_sign": {"agree": 5, "disagree": 0}, "on_each_pair's_order": {"agree": 9, "disagree": 0, "too_close_to_tell": 1}, "mean_difference": 0.102, "mean_absolute_difference_as_percent_of_the_mean_size": 4.3, "mean_absolute_difference_in_changes_between_members_as_percent_of_their_mean_size": 10.1}}}, {"quantity": "the change of work function, in eV", "methods_and_checks": ["Plane-wave PAW DFT in VASP 6.6.1, at 0 K with no vibrations. rev-vdW-DF2 relaxed the structures, and r²SCAN+rVV10, optB88-vdW and BEEF-vdW are single points on those. These calculations missed our marks against measured monolayers, as their changes of work function are off by 69 to 87%, mostly too negative, and their energies are unchecked. A second, harder search of 55 random layers found a packing over 0.1 eV lower for 3 of them, by up to 0.3 eV (16%). It moved their changes of work function, which depend strongly on the packing, by about 0.14 eV (12%) on average, and by up to 1.6 eV."], "members": [{"member": "R–COOH → RCOO* + H*", "rev-vdW-DF2": 0.86, "r²SCAN+rVV10": 0.94, "optB88-vdW": 0.88, "BEEF-vdW": 0.95}, {"member": "R–NH₂ → RNH₂*", "rev-vdW-DF2": -0.48, "r²SCAN+rVV10": -0.45, "optB88-vdW": -0.47, "BEEF-vdW": -0.47}, {"member": "R–OH → RO* + H*", "rev-vdW-DF2": 0.47, "r²SCAN+rVV10": 0.6, "optB88-vdW": 0.48, "BEEF-vdW": 0.54}, {"member": "R–PO(OH)₂ → RPO₃H* + H*", "rev-vdW-DF2": 0.96, "r²SCAN+rVV10": 1.06, "optB88-vdW": 0.98, "BEEF-vdW": 1.04}, {"member": "R–SH → RS* + H*", "rev-vdW-DF2": 1.19, "r²SCAN+rVV10": 1.36, "optB88-vdW": 1.19, "BEEF-vdW": 1.25}], "agreement": {"margin": 0.3, "all methods": {"on_each_member's_sign": {"agree": 5, "disagree": 0}, "on_each_pair's_order": {"agree": 7, "disagree": 0, "too_close_to_tell": 3}}, "r²SCAN+rVV10 against rev-vdW-DF2": {"on_each_member's_sign": {"agree": 5, "disagree": 0}, "on_each_pair's_order": {"agree": 8, "disagree": 0, "too_close_to_tell": 2}, "mean_difference": 0.102, "mean_absolute_difference_as_percent_of_the_mean_size": 12.9, "mean_absolute_difference_in_changes_between_members_as_percent_of_their_mean_size": 8.6}, "optB88-vdW against rev-vdW-DF2": {"on_each_member's_sign": {"agree": 5, "disagree": 0}, "on_each_pair's_order": {"agree": 8, "disagree": 0, "too_close_to_tell": 2}, "mean_difference": 0.012, "mean_absolute_difference_as_percent_of_the_mean_size": 1.5, "mean_absolute_difference_in_changes_between_members_as_percent_of_their_mean_size": 1.3}, "BEEF-vdW against rev-vdW-DF2": {"on_each_member's_sign": {"agree": 5, "disagree": 0}, "on_each_pair's_order": {"agree": 7, "disagree": 0, "too_close_to_tell": 3}, "mean_difference": 0.062, "mean_absolute_difference_as_percent_of_the_mean_size": 7.8, "mean_absolute_difference_in_changes_between_members_as_percent_of_their_mean_size": 4.7}}}]}